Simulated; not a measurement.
{"reaction": "Hf(CH3O)(MeCp)2(CH3) + cyclo[OSiH2OSiH2OSiH2] → Hf(OSiH2OSiH2OSiH2OCH3)(MeCp)2(CH3)", "site": "cyclo[OSiH2OSiH2OSiH2] stands for a siloxane ring of three Si. The surface is silica.", "what": "Exchange, which opens the ring. It breaks Hf–O and Si–O, and makes Hf–O and Si–O.", "abbreviations": {"MeCp": "methylcyclopentadienyl, C6H7"}, "about": "In area-selective deposition, unwanted growth often starts at a few sites or flaws of the surface that should stay bare. This is one first reaction at such a site, of a precursor, a fragment of one, an inhibitor, a co-reactant or a by-product. The second reactant is a small molecule that stands for one site of a surface, and its other groups only cap the bonds that would go on into the solid. It's free in the gas, so it lacks the solid's stiffness, crowding and neighbouring sites, and a cap that bends round and binds can set a value or a trend. Each molecule is taken as a monomer, though some dimerise, as many of Al's do. The entropies and rates are those of two free molecules, so they don't give a chance of sticking to a surface. The reaction was listed by rule, so the same pair may react faster in another way, and its molecules may never have been made. A complex may be held by a cap, and needn't be the lowest. Formulas show which atoms were joined at the start, and no multiple bonds.", "method": {"program": "PySCF 2.15.1, in Gaussian basis sets with density fitting. Elements beyond Kr have scalar-relativistic core potentials, and lighter ones no relativity.", "search": "The learned potential OrbMol-v2 searched each molecule's shapes, conformers and spins. It sought the path from random guesses with the bonds half made, and by drawing the free molecules together, and followed each saddle down on both sides. Isomers of one complex are taken to interconvert freely.", "structures": "The lowest few forms of each molecule and the lowest path's saddles were relaxed in ωB97X-D3(BJ), in def2-TZVP with def2-SVP on C and H. So were that path's intermediates, and the reactants' complex and the deepest one where the potential binds them by over 34 kJ/mol, in one whole spin. That functional also gave the harmonic vibrations (by finite differences), the dipoles, the Mayer bond orders and the Hirshfeld charges, whose free atoms are spherical, spin-restricted Hartree–Fock ones.", "energies": "Single points on those structures in def2-TZVPD, with no counterpoise correction. ωB97M-V is the main method, and each molecule has the spin that is lowest in it. Open shells are unrestricted, and so is a singlet saddle, pair's complex or molecule with a partly filled d shell, where ωB97X-D3(BJ) finds that lower. Those states were tested for stability only in that functional, from which the others start. The d⁰ molecules of Cr, Ru and Os were tested too, unless a doubt says otherwise, but are taken as open shells only where all four functionals prefer that by 8 kJ/mol or more, since exact exchange favours it. Other singlet molecules are restricted and untested. r²SCAN has no exact exchange, and usually puts barriers too low. Spin–orbit coupling is left out, but for the levels of free O, OH and halogen atoms, which are from separate first-order PBE0 runs in our DFT code.", "thermal_terms": "Ideal gases at 1 bar, of rigid rotors with unscaled harmonic vibrations, each in one conformer. The entropy of modes under about 100 cm⁻¹ is damped by Grimme's formula. All the methods share these terms.", "rates": "Transition-state theory from the free reactants over each saddle, with Eckart's tunnelling. That is in series with their meeting, as hard spheres 5 Å across, and with the products' parting, by detailed balance with such a meeting (or for a single product, with its falling apart at kT/h). They're forward rates, in the limit of high pressure, with any complex in a steady state. An error of 10 kJ/mol changes one eightfold at 300 °C. The shared entropies' error can be tenfold too, and isn't in the spread."}, "known_errors": ["Against measurements on small molecules, ωB97M-V missed three of our five marks. Its reaction enthalpies are off by 7 kJ/mol on average (8%) in 27 cases with no transition metal, which passed, and by 20 (24%) in 14 with one, which missed. Its 16 rates of abstraction are off threefold on average, which passed. Its 12 other rates are off twentyfold, and their changes between like cases by 106%, which missed. The worst are its only two of transition metals: Ti(NMe2)4 with NH3 is ten million times too slow, for no known reason, and Fe(CO)4 with H2, which changes spin, 20,000 times too fast. Its 20 activation energies are off by 7 kJ/mol (42%), which missed. In that order CCSD(T), which lacks that Ti case, is off by 6%, 16%, elevenfold, eightfold and 21%. Four more cases have no calculated rate. Nearly all the rates are of silanes and germanes, and none is of Mo, W, Ru, Rh or Ir, nor of an exchange between centres, a silylation, an addition to an oxo or a transfer of O.", "In 47 random cases with a rate, most of them small, a separate search from other random starts gave one over ten times higher in 1 (2%), by 300,000 times, and over ten times lower in 2.", "DFT refines only the potential's lowest saddle for a stage, unless that fails. ", "No site's model was checked against a measurement on a surface. So a small difference between two sites may be chance."], "molecules": {"Hf(CH3O)(MeCp)2(CH3)": {"spin": "singlet", "reacting_bonds": ["Hf–O 1.95 Å, order 1.03"], "charges_e": ["Hf +0.56"], "dipole_D": 1.67, "symmetry_number": 1}, "cyclo[OSiH2OSiH2OSiH2]": {"spin": "singlet", "reacting_bonds": ["Si–O 1.64 Å, order 1.11"], "charges_e": ["Si +0.51"], "dipole_D": 0.0, "symmetry_number": 6}, "Hf(OSiH2OSiH2OSiH2OCH3)(MeCp)2(CH3)": {"spin": "singlet", "reacting_bonds": ["Hf–O 1.99 Å, order 0.87", "Si–O 1.64 Å, order 1.15"], "charges_e": ["Hf +0.58", "Si +0.47"], "dipole_D": 1.64, "symmetry_number": 1}}, "the_parted_bond_in_the_product": "Hf–O 4.50 Å, order 0.00", "reaction_enthalpy_at_298_K_kJ_mol": {"ωB97M-V": -60.9, "PW6B95-D3(BJ)": -63.2, "PBE0-D3(BJ)": -59.8, "r²SCAN-D4": -52.9, "range": "10.3 kJ/mol, 17% of their mean size", "signs": "agree"}, "of_which_zero_point_kJ_mol": 5.0, "reaction_entropy_at_298_K_J_mol_K": -168.1, "ωB97M-V_reaction_free_energy_at_1_bar_kJ_mol": {"100 °C": 3.1, "200 °C": 21.7, "300 °C": 40.3, "400 °C": 59.0}, "paths": [{"whole_spin": "singlet", "tries": 214, "path": "The lowest found. A lower one may exist.", "stages": [{"saddle_between": "the reactants' complex and the product, by descents on the potential, whose saddle is like this one", "imaginary_mode_cm-1": "107i", "enthalpy_over_the_free_reactants_at_298_K_kJ_mol": {"ωB97M-V": -6.1, "PW6B95-D3(BJ)": -12.3, "PBE0-D3(BJ)": 0.3, "r²SCAN-D4": 8.4, "range": "20.7 kJ/mol, of values near zero", "signs": "differ"}, "of_which_zero_point_kJ_mol": 15.8, "entropy_at_298_K_J_mol_K": -237.8, "parting": ["Hf–O 2.27 Å, order 0.35", "Si–O 1.85 Å, order 0.69"], "forming": ["Hf–O 2.22 Å, order 0.36", "Si–O 1.78 Å, order 0.71"], "charge_on_the_first_reactants_atoms_e": 0.25, "structure_Å": "Hf 0.00 0.00 0.00; C 2.17 0.10 -0.81; H 2.65 1.08 -0.75; H 2.09 -0.13 -1.89; H 2.88 -0.64 -0.42; C 1.22 3.35 0.38; H 1.17 3.25 1.48; H 2.22 3.03 0.06; H 1.11 4.42 0.13; C 0.15 2.54 -0.29; C 0.19 1.97 -1.59; H 1.04 2.01 -2.27; C -1.04 1.33 -1.85; H -1.31 0.81 -2.77; C -1.86 1.49 -0.70; H -2.89 1.14 -0.60; C -1.13 2.27 0.24; H -1.48 2.57 1.22; C 0.62 -3.07 1.71; H 1.72 -3.02 1.68; H 0.34 -4.13 1.84; H 0.28 -2.52 2.59; C 0.03 -2.51 0.45; C 0.68 -2.30 -0.79; H 1.74 -2.49 -0.98; C -0.25 -1.78 -1.72; H -0.04 -1.51 -2.75; C -1.51 -1.71 -1.07; H -2.45 -1.37 -1.52; C -1.34 -2.16 0.25; H -2.11 -2.23 1.02; C -2.55 0.10 2.16; H -3.05 -0.27 1.26; H -2.83 -0.53 3.01; H -2.89 1.13 2.36; O -1.14 0.06 1.96; O 0.94 1.84 3.83; Si 2.36 1.59 4.56; H 2.21 1.12 5.96; H 3.16 2.84 4.52; O 3.11 0.40 3.70; Si 2.77 0.17 2.11; H 3.45 1.23 1.35; H 3.25 -1.19 1.76; O 1.12 0.26 1.90; Si -0.07 0.59 3.27; H -1.27 1.24 3.91; H 0.22 -0.63 4.07"}], "lowest_complexes_found": [{"what": "the reactants' complex", "enthalpy_over_the_free_reactants_at_298_K_kJ_mol": {"ωB97M-V": -28.8, "PW6B95-D3(BJ)": -35.6, "PBE0-D3(BJ)": -21.8, "r²SCAN-D4": -14.3, "range": "21.3 kJ/mol, 85% of their mean size", "signs": "agree"}, "entropy_at_298_K_J_mol_K": -220.9, "parting": ["Hf–O 2.16 Å, order 0.47", "Si–O 1.73 Å, order 0.80"], "forming": ["Hf–O 2.39 Å, order 0.23", "Si–O 1.87 Å, order 0.56"], "charge_on_the_first_reactants_atoms_e": 0.22}]}], "rates": {"°C": [100, 200, 300, 400], "log10_rate_constant_cm3_per_molecule_and_s": {"ωB97M-V": [-17.9, -17.8, -17.7, -17.6], "PW6B95-D3(BJ)": [-17.0, -17.1, -17.2, -17.1], "PBE0-D3(BJ)": [-18.8, -18.5, -18.3, -18.1], "r²SCAN-D4": [-19.9, -19.4, -19.0, -18.7], "range": [2.9, 2.3, 1.8, 1.6]}, "ωB97M-V_log10_chance_per_collision": [-8.2, -8.2, -8.2, -8.1], "ωB97M-V_limited_at_300_°C_by": "a saddle", "ωB97M-V_tunnelling_factor_at_the_highest_saddle": [1.0, 1.0, 1.0, 1.0]}, "doubts": ["Some of these results are doubtful; see the notes after them."], "notes_on_the_results": {"doubts": ["Its highest saddle lies below the free reactants in electronic energy, where transition-state theory overstates the rate. No barrier was sought on the way into the complex before it."]}, "run_times": ["search over shapes, conformers and spins, with the learned potential OrbMol-v2, 2 runs (36 to 48 atoms): 297 to 1,498 s each on 16 vCPUs (AMD EPYC).", "ωB97X-D3(BJ) relaxations and vibrations, and single points in four functionals, in PySCF (36 atoms): 8,254 s on 16 vCPUs (AMD EPYC).", "search over shapes, conformers and spins, with the learned potential OrbMol-v2 (12 atoms): 23 s on 4 vCPUs (Intel Xeon).", "ωB97X-D3(BJ) relaxations and vibrations, and single points in four functionals, in PySCF (12 atoms): 376 s on 8 vCPUs (AMD EPYC).", "ωB97X-D3(BJ) relaxations and vibrations, and single points in four functionals, in PySCF (48 atoms): 24,286 s on 32 vCPUs (AMD EPYC).", "search for a reaction's path, with the learned potential OrbMol-v2 (48 atoms): 7,207 s on 16 vCPUs (AMD EPYC).", "ωB97X-D3(BJ) saddle search and vibrations, and single points in four functionals, in PySCF (48 atoms): 30,549 s on 32 vCPUs (AMD EPYC).", "ωB97X-D3(BJ) relaxation of a complex, its vibrations, and single points in four functionals, in PySCF (48 atoms): 30,405 s on 32 vCPUs (AMD EPYC).", "search for a reaction's path, with the learned potential OrbMol-v2 (48 atoms): 4,003 s on 32 vCPUs (AMD EPYC)."]}